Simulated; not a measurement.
{"series": "Ordered monolayers: R = 1H,1H,2H,2H-perfluorodecyl; bare β-Mo₂N(001), with an N-rich top layer; 2.22 molecules per nm²", "what_changes": "the head", "about": "These values are gathered from the members' own records, and the series may have further members that aren't given here. A pair of members is compared in the methods that have both. The methods disagree on it if two put it in opposite orders, each by more than any stated margin, and it's otherwise too close to tell if one is within that margin. Signs are counted likewise. A percentage is null where the mean size is within the margin. Agreement between methods doesn't show that they're right.", "quantities": [{"quantity": "the energy of the equation, per molecule, in eV", "methods_and_checks": ["Plane-wave PAW DFT in VASP 6.6.1, at 0 K with no vibrations. rev-vdW-DF2 relaxed the structures, and r²SCAN+rVV10, optB88-vdW and BEEF-vdW are single points on those. These calculations missed our marks against measured monolayers, as their changes of work function are off by 69 to 87%, mostly too negative, and their energies are unchecked. A second, harder search of 55 random layers found a packing over 0.1 eV lower for 3 of them, by up to 0.3 eV (16%). It moved their changes of work function, which depend strongly on the packing, by about 0.14 eV (12%) on average, and by up to 1.6 eV."], "members": [{"member": "R–COOH → RCOO* + ½ H₂", "rev-vdW-DF2": -2.68, "r²SCAN+rVV10": -3.12, "optB88-vdW": -3.17, "BEEF-vdW": -2.52}, {"member": "R–NH₂ → RNH₂*", "rev-vdW-DF2": -1.93, "r²SCAN+rVV10": -2.27, "optB88-vdW": -2.39, "BEEF-vdW": -1.69}, {"member": "R–PO(OH)₂ → RPO₃H* + ½ H₂", "rev-vdW-DF2": -3.3, "r²SCAN+rVV10": -3.8, "optB88-vdW": -3.84, "BEEF-vdW": -3.03}, {"member": "R–SH → RS* + ½ H₂", "rev-vdW-DF2": -2.2, "r²SCAN+rVV10": -2.58, "optB88-vdW": -2.66, "BEEF-vdW": -1.97}], "agreement": {"margin": 0.1, "all methods": {"on_each_member's_sign": {"agree": 4, "disagree": 0}, "on_each_pair's_order": {"agree": 6, "disagree": 0}}, "r²SCAN+rVV10 against rev-vdW-DF2": {"on_each_member's_sign": {"agree": 4, "disagree": 0}, "on_each_pair's_order": {"agree": 6, "disagree": 0}, "mean_difference": -0.415, "mean_absolute_difference_as_percent_of_the_mean_size": 16.4, "mean_absolute_difference_in_changes_between_members_as_percent_of_their_mean_size": 11.8}, "optB88-vdW against rev-vdW-DF2": {"on_each_member's_sign": {"agree": 4, "disagree": 0}, "on_each_pair's_order": {"agree": 6, "disagree": 0}, "mean_difference": -0.487, "mean_absolute_difference_as_percent_of_the_mean_size": 19.3, "mean_absolute_difference_in_changes_between_members_as_percent_of_their_mean_size": 5.9}, "BEEF-vdW against rev-vdW-DF2": {"on_each_member's_sign": {"agree": 4, "disagree": 0}, "on_each_pair's_order": {"agree": 6, "disagree": 0}, "mean_difference": 0.225, "mean_absolute_difference_as_percent_of_the_mean_size": 8.9, "mean_absolute_difference_in_changes_between_members_as_percent_of_their_mean_size": 7.4}}}, {"quantity": "the change of work function, in eV", "methods_and_checks": ["Plane-wave PAW DFT in VASP 6.6.1, at 0 K with no vibrations. rev-vdW-DF2 relaxed the structures, and r²SCAN+rVV10, optB88-vdW and BEEF-vdW are single points on those. These calculations missed our marks against measured monolayers, as their changes of work function are off by 69 to 87%, mostly too negative, and their energies are unchecked. A second, harder search of 55 random layers found a packing over 0.1 eV lower for 3 of them, by up to 0.3 eV (16%). It moved their changes of work function, which depend strongly on the packing, by about 0.14 eV (12%) on average, and by up to 1.6 eV."], "members": [{"member": "R–COOH → RCOO* + ½ H₂", "rev-vdW-DF2": -0.19, "r²SCAN+rVV10": -0.1, "optB88-vdW": -0.15, "BEEF-vdW": -0.07}, {"member": "R–NH₂ → RNH₂*", "rev-vdW-DF2": -0.73, "r²SCAN+rVV10": -0.7, "optB88-vdW": -0.72, "BEEF-vdW": -0.68}, {"member": "R–PO(OH)₂ → RPO₃H* + ½ H₂", "rev-vdW-DF2": 0.36, "r²SCAN+rVV10": 0.47, "optB88-vdW": 0.39, "BEEF-vdW": 0.48}, {"member": "R–SH → RS* + ½ H₂", "rev-vdW-DF2": 0.09, "r²SCAN+rVV10": 0.25, "optB88-vdW": 0.13, "BEEF-vdW": 0.22}], "agreement": {"margin": 0.3, "all methods": {"on_each_member's_sign": {"agree": 2, "disagree": 0, "too_close_to_tell": 2}, "on_each_pair's_order": {"agree": 4, "disagree": 0, "too_close_to_tell": 2}}, "r²SCAN+rVV10 against rev-vdW-DF2": {"on_each_member's_sign": {"agree": 2, "disagree": 0, "too_close_to_tell": 2}, "on_each_pair's_order": {"agree": 4, "disagree": 0, "too_close_to_tell": 2}, "mean_difference": 0.0975, "mean_absolute_difference_as_percent_of_the_mean_size": 28.5, "mean_absolute_difference_in_changes_between_members_as_percent_of_their_mean_size": 11.5}, "optB88-vdW against rev-vdW-DF2": {"on_each_member's_sign": {"agree": 2, "disagree": 0, "too_close_to_tell": 2}, "on_each_pair's_order": {"agree": 4, "disagree": 0, "too_close_to_tell": 2}, "mean_difference": 0.03, "mean_absolute_difference_as_percent_of_the_mean_size": 8.8, "mean_absolute_difference_in_changes_between_members_as_percent_of_their_mean_size": 2.8}, "BEEF-vdW against rev-vdW-DF2": {"on_each_member's_sign": {"agree": 2, "disagree": 0, "too_close_to_tell": 2}, "on_each_pair's_order": {"agree": 4, "disagree": 0, "too_close_to_tell": 2}, "mean_difference": 0.105, "mean_absolute_difference_as_percent_of_the_mean_size": 30.7, "mean_absolute_difference_in_changes_between_members_as_percent_of_their_mean_size": 6.8}}}]}